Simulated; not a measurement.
{"material": "Fm-3m Ir(110) on F-43m GaP(110)", "family": "metals on semiconductors and insulators", "design": {"substrate": "GaP", "film": "Ir", "fit": 1}, "method": "One abrupt interface between two stoichiometric slabs in vacuum, at 0 K, with the film strained to the substrate. Indices are on the axes of each space group's standard setting. Each crystal was relaxed beforehand in r²SCAN+rVV10 in VASP. The learned potential PET-MAD ranked its faces and endings, and with D3 chose the arrangement, and but for magnetic metals and some other magnets set the film's thinning and inner displacements and each slab's far face, which DFT holds as they are. r²SCAN+rVV10 in our DFT code (PAW, 480 eV, dipole correction) relaxed up to 6 Å on each side of the interface, and the same atoms of each slab alone, for up to three pairs of endings. The values are those of the pair with the highest work of separation less the cost of its two cuts, which is the potential's less what the bare slabs gain in DFT. Band edges are those of the unstrained bulk crystals in HSE06, plus any spin–orbit shift from r²SCAN in VASP, lined up by the atoms' potentials in each slab's middle, and followed to the interface along any field there.", "check_against_measurements": {"summary": "The barriers were compared with published measurements on 249 pairs, whatever face was measured and with a pair's two barriers related by its measured gap, and were 0.45 eV off for electrons and 0.53 for holes (root mean square), with the largest misses on wide gaps. Their differences between two substrates under one metal beat predicting none, though for electrons only narrowly without the gaps of over 5 eV, but those between two metals on one substrate didn't: they were 0.44 eV off against 0.38, though 70% of those measured at 0.2 eV or more had the right sign. The works were compared with those of 62 pairs, mostly from liquid drops on ceramics or glass and then raised by 28% (the median by which the solid metals' calculated surface energies exceed their liquids' measured surface tensions), and were 0.76 J/m² too high on average, most of all on nitrides, SiC and diamond, and their differences were worse than predicting none (1.04 against 0.54 J/m²). The dipole is unchecked. Where two metals' barriers were calculated to differ by 0.65 eV or more, the measured difference was typically a third of that, so a ranking of metals is the calculation's, and may not hold in real contacts. The 25 electron barriers that were calculated at 0.6 eV or less, with 1.5 eV or more for holes, were 0.5 eV too low on average. About a fifth of the library was added after this comparison: most of its magnets, ordered alloys and semimetals, every crystal of over 24 atoms, and those with Pr, Nd or a noble gas. Eleven electron barriers with those metals, seven of them Cr's, were then 0.77 eV off, or 0.43 without Cr on BN, which was 2.2 eV too low. Three more were stopped unfinished.", "properties": {"electron barrier": {"bar": "missed, with an error in a change of substrate of 0.63 eV, against a bar of 0.40 and 1.31 for predicting no change", "least_change_taken_as_resolved": "0.65 eV"}, "hole barrier": {"bar": "missed, with an error in a change of substrate of 0.80 eV, against a bar of 0.40 and 1.71 for predicting no change", "least_change_taken_as_resolved": "0.8 eV"}}, "failed": {"a barrier's change between two metals on one substrate": "an error of 0.44 eV, against a bar of 0.40 and 0.38 for predicting no change", "work of separation": "an error in a change of 1.04 J/m², against a bar of 0.45 and 0.54 for predicting no change"}}, "known_limit": "Against measurements of liquid metals on crystals with a gap, this method's works of separation did worse than predicting no change. They are those of ideal, clean faces, and can be many times the measured ones, above all on diamond, SiC and nitrides. Our DFT code often warns that a k-mesh, which is shifted off Γ, lacks the crystal's symmetry. For 107 bulk crystals with that warning, the HSE06 gaps were within 0.1 eV of VASP's. Its effect on the slabs is untested.", "warnings": ["Nothing tests how far the two crystals would react in time, or whether this interface could be grown. Other faces, endings or oxygen contents can give very different values."], "caution": "Some of these results are doubtful; see the notes after them.", "substrate": {"formula": "GaP", "space_group": "F-43m", "lattice_lengths_A": [5.434, 5.434, 5.434], "face": "(110)", "cells_in_the_ending": 1, "outer_planes_before_relaxing": "GaP, GaP at 1.9 Å", "on_the_relaxed_bare_face": "each element's outermost atom lies at a depth of 0.0 Å for P and 0.6 Å for Ga", "hse06_gap_eV": 2.21, "r2scan_rvv10_gap_without_spin_orbit_coupling_eV": 1.79, "spin_orbit_coupling_included": true, "bare_ionisation_energy_eV": 5.75, "bare_electron_affinity_eV": 3.54}, "film": {"formula": "Ir", "space_group": "Fm-3m", "lattice_lengths_A": [3.833, 3.833, 3.833], "face": "(110)", "cells_in_the_ending": 1, "outer_planes_before_relaxing": "Ir, Ir at 1.4 Å, Ir at 2.7 Å", "note": "The lattice lengths are the unstrained crystal's, and the bare levels the strained film's.", "bare_work_function_eV": 5.07}, "fit": "2 cells of Ir(110) on 1 of GaP(110), with [001] along [1-10], in 20.9 Å² and 38 atoms; the film is strained by +0.3% and +0.3% in the plane and +0.0% along its normal", "values": {"electron_barrier_eV": 1.11, "hole_barrier_eV": 1.11, "work_of_separation_J_per_m2": 3.79, "shortest_distance_across_A": 2.2, "interface_dipole_eV": 0.42}, "standard_errors": {}, "definitions": {"electron_barrier_eV": "The substrate's conduction edge less the Fermi level.", "hole_barrier_eV": "The Fermi level less the substrate's valence edge.", "work_of_separation_J_per_m2": "The energy to part the interface into two relaxed slabs, with the film still strained.", "shortest_distance_across_A": "The shortest distance between an atom of the substrate and one of the film.", "interface_dipole_eV": "How far joining raises the film's levels against the substrate's, from where a common vacuum level puts them."}, "search": ["the learned potential PET-MAD, with D3's dispersion, relaxed 32 placings, and has a work of separation of 3.47 J/m² for this one", "GaP ends, before relaxing and in one cell of its face, in GaP, GaP at 1.9 Å"], "other_endings": [], "bonding": "shortest distance across 2.20 Å (Ir–P, the film's atom first); contacts within 1.17 times their covalent radii and 0.7 Å of both atoms' shortest: Ir–P 9.6 per nm² at 2.20 Å, Ir–Ga 23.9 per nm² at 2.61–2.70 Å", "structure": {"cell_A": [[3.843, 0.0, 0.0], [0.0, 5.434, 0.0], [0.0, 0.0, 43.2]], "symbols": "Ga P Ga P Ga P Ga P Ga P Ga P Ga P Ga P Ga P Ga P Ir Ir Ir Ir Ir Ir Ir Ir Ir Ir Ir Ir Ir Ir Ir Ir Ir Ir", "substrate_atoms": 20, "positions_from_the_learned_potential_A": [[1.92, 2.34, 7.21], [3.84, 1.2, 6.61], [3.84, 0.0, 8.65], [1.92, 4.08, 8.74], [1.92, 2.7, 10.67], [3.84, 1.34, 10.63], [0.0, 0.0, 12.57], [1.92, 4.08, 12.57], [1.92, 2.72, 14.49], [0.0, 1.36, 14.49], [0.0, 0.0, 16.41], [1.92, 4.08, 16.41], [1.92, 2.72, 18.33], [0.0, 1.36, 18.33], [3.84, 0.01, 20.27], [1.92, 4.11, 20.21], [1.92, 2.69, 22.01], [0.0, 1.34, 22.22], [0.0, 0.87, 24.57], [1.92, 3.64, 24.15], [1.92, 2.32, 36.59], [3.84, 3.67, 35.4], [1.92, 2.32, 34.0], [3.84, 3.67, 32.62], [1.92, 2.32, 31.31], [3.84, 3.68, 29.95], [1.92, 2.32, 28.57], [3.84, 3.67, 27.25], [1.92, 2.27, 25.85], [1.92, 5.03, 36.59], [3.84, 0.96, 35.4], [1.92, 5.03, 34.0], [3.84, 0.96, 32.62], [1.92, 5.03, 31.31], [3.84, 0.96, 29.95], [1.92, 5.02, 28.54], [3.84, 0.96, 27.26], [1.92, 5.08, 25.8]], "relaxed_positions_A": [[1.92, 2.34, 7.21], [3.84, 1.2, 6.61], [3.84, 0.0, 8.65], [1.92, 4.08, 8.74], [1.92, 2.7, 10.67], [3.84, 1.34, 10.63], [0.0, 0.0, 12.57], [1.92, 4.08, 12.57], [1.92, 2.72, 14.49], [0.0, 1.36, 14.49], [0.0, 0.0, 16.41], [1.92, 4.08, 16.41], [1.92, 2.72, 18.33], [0.0, 1.36, 18.33], [3.84, 0.01, 20.29], [1.92, 4.1, 20.21], [1.92, 2.68, 22.03], [-0.0, 1.33, 22.24], [-0.0, 0.9, 24.62], [1.92, 3.68, 24.15], [1.93, 2.33, 36.6], [3.85, 3.69, 35.41], [1.92, 2.33, 34.01], [3.84, 3.69, 32.63], [1.92, 2.33, 31.31], [3.84, 3.69, 29.96], [1.92, 2.33, 28.58], [3.84, 3.69, 27.27], [1.92, 2.32, 25.88], [1.93, 5.05, 36.6], [3.85, 0.97, 35.41], [1.92, 5.04, 34.01], [3.84, 0.97, 32.63], [1.92, 5.05, 31.31], [3.84, 0.97, 29.96], [1.92, 5.04, 28.57], [3.84, 0.98, 27.26], [1.92, 5.07, 25.86]], "largest_force_eV_per_A": 0.025}, "notes_on_the_results": {"warnings": ["The crystals have begun to react or mix, and the values include that. These atoms have lost at least half of their shortest bonds to their own crystal, and are bonded to the other: 1 Ga of GaP (from P to Ir) and 1 P of GaP (from Ga to Ir)."]}, "run_times": ["structure search with the learned potential PET-MAD and D3 (38 atoms): 81 s on 16 vCPUs (AMD EPYC).", "r²SCAN+rVV10 potentials and edges of a bulk crystal in our DFT code (2 atoms): 3 s on 16 vCPUs (AMD EPYC).", "HSE06 band edges of a bulk crystal in our DFT code (2 atoms): 8 s on 16 vCPUs (Intel Xeon).", "r²SCAN+rVV10 relaxation of a slab in our DFT code, 3 runs (18 to 38 atoms): 16 to 79 s each on 16 vCPUs (AMD EPYC, Intel Xeon).", "r²SCAN+rVV10 single point of a slab in our DFT code, 3 runs (18 to 38 atoms): 16 to 52 s each on 16 vCPUs (AMD EPYC, Intel Xeon)."]}